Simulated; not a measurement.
{"series": "Reactions of Hf(CH3)2Cp2, by its Hf–CH3, at models of a dielectric's sites", "what_changes": "the site", "about": "These values are gathered from the members' own records, and the series may have further members that aren't given here. A pair of members is compared in the methods that have both. The methods disagree on it if two put it in opposite orders, each by more than any stated margin, and it's otherwise too close to tell if one is within that margin. Signs are counted likewise. A percentage is null where the mean size is within the margin. Agreement between methods doesn't show that they're right.", "quantities": [{"quantity": "the reaction's enthalpy at 298 K, in kJ/mol", "methods_and_checks": ["Single points in def2-TZVPD in PySCF, on ωB97X-D3(BJ) structures (or in a few cases ωB97X-V's) that the learned potential OrbMol-v2 proposed, with harmonic thermal terms. Each is one reaction of free molecules in the gas, which was listed by rule, and the pair may react faster in another way. Against measurements on small molecules, ωB97M-V missed three of our five marks. Its reaction enthalpies are off by 7 kJ/mol on average (8%) in 27 cases with no transition metal, which passed, and by 20 (24%) in 14 with one, which missed. Its 16 rates of abstraction are off threefold on average, which passed. Its 12 other rates are off twentyfold, and their changes between like cases by 106%, which missed. The worst are its only two of transition metals: Ti(NMe2)4 with NH3 is ten million times too slow, for no known reason, and Fe(CO)4 with H2, which changes spin, 20,000 times too fast. Its 20 activation energies are off by 7 kJ/mol (42%), which missed. In that order CCSD(T), which lacks that Ti case, is off by 6%, 16%, elevenfold, eightfold and 21%. Four more cases have no calculated rate. Nearly all the rates are of silanes and germanes, and none is of Mo, W, Ru, Rh or Ir, nor of an exchange between centres, a silylation, an addition to an oxo or a transfer of O. The second reactant is a small molecule that stands for one site of a surface, and its other groups only cap the bonds that would go on into the solid. It's free in the gas, so it lacks the solid's stiffness, crowding and neighbouring sites, and a cap that bends round and binds can set a value or a trend. Each molecule is taken as a monomer, though some dimerise, as many of Al's do. No site's model was checked against a measurement on a surface. So a small difference between two sites may be chance."], "members": [{"member": "a carbosilane ring of two Si (a low-k SiOCH, as cyclo[CH2SiH2CH2SiH2]), at its Si–C: Hf(CH3)2Cp2 + cyclo[CH2SiH2CH2SiH2] → Hf(CH2SiH2CH2SiH2CH3)(CH3)Cp2 (Cp is cyclopentadienyl, C5H5)", "ωB97M-V": -109.3, "PW6B95-D3(BJ)": -106.2, "PBE0-D3(BJ)": -108.9, "r²SCAN-D4": -105.1}, {"member": "a chloride (silica, as SiCl(OSiH3)3), at its Si–Cl: Hf(CH3)2Cp2 + SiCl(OSiH3)3 → Hf(CH3)Cp2Cl + Si(CH3)(OSiH3)3 (Cp is cyclopentadienyl, C5H5)", "note": "Its own record has doubts.", "ωB97M-V": -114.7, "PW6B95-D3(BJ)": -120.2, "PBE0-D3(BJ)": -117.6, "r²SCAN-D4": -114.8}, {"member": "a fluoride (silica, as SiF(OSiH3)3), at its Si–F: Hf(CH3)2Cp2 + SiF(OSiH3)3 → Hf(CH3)Cp2F + Si(CH3)(OSiH3)3 (Cp is cyclopentadienyl, C5H5)", "ωB97M-V": -72.8, "PW6B95-D3(BJ)": -73.4, "PBE0-D3(BJ)": -74.8, "r²SCAN-D4": -76.6}, {"member": "a geminal silanol (silica, as Si(OH)2(OSiH3)2), at its H–OSi(OH)(OSiH3)2: Hf(CH3)2Cp2 + Si(OH)2(OSiH3)2 → Hf(OSi(OH)(OSiH3)2)(CH3)Cp2 + CH4 (Cp is cyclopentadienyl, C5H5)", "ωB97M-V": -206.6, "PW6B95-D3(BJ)": -213.0, "PBE0-D3(BJ)": -203.3, "r²SCAN-D4": -207.6}, {"member": "a hydride (silica, as SiH(OSiH3)3), at its H–Si(OSiH3)3: Hf(CH3)2Cp2 + SiH(OSiH3)3 → Hf(Si(OSiH3)3)(CH3)Cp2 + CH4 (Cp is cyclopentadienyl, C5H5)", "ωB97M-V": -33.9, "PW6B95-D3(BJ)": -44.1, "PBE0-D3(BJ)": -45.8, "r²SCAN-D4": -31.5}, {"member": "a hydride (silica, as SiH(OSiH3)3), at its Si–H: Hf(CH3)2Cp2 + SiH(OSiH3)3 → HfH(CH3)Cp2 + Si(CH3)(OSiH3)3 (Cp is cyclopentadienyl, C5H5)", "ωB97M-V": -30.4, "PW6B95-D3(BJ)": -28.5, "PBE0-D3(BJ)": -32.1, "r²SCAN-D4": -30.2}, {"member": "a hydride on nitride (silicon nitride, as SiH(NH2)3), at its Si–H: Hf(CH3)2Cp2 + SiH(NH2)3 → HfH(CH3)Cp2 + Si(CH3)(NH2)3 (Cp is cyclopentadienyl, C5H5)", "ωB97M-V": -19.8, "PW6B95-D3(BJ)": -17.2, "PBE0-D3(BJ)": -21.2, "r²SCAN-D4": -19.0}, {"member": "a lone silanol (silica, as Si(OH)(OSiH3)3), at its H–OSi(OSiH3)3: Hf(CH3)2Cp2 + Si(OH)(OSiH3)3 → Hf(OSi(OSiH3)3)(CH3)Cp2 + CH4 (Cp is cyclopentadienyl, C5H5)", "note": "Its own record has doubts.", "ωB97M-V": -210.0, "PW6B95-D3(BJ)": -218.7, "PBE0-D3(BJ)": -206.9, "r²SCAN-D4": -209.9}, {"member": "a lone silanol (silica, as Si(OH)(OSiH3)3), at its Si–OH: Hf(CH3)2Cp2 + Si(OH)(OSiH3)3 → Hf(CH3)Cp2(OH) + Si(CH3)(OSiH3)3 (Cp is cyclopentadienyl, C5H5)", "ωB97M-V": -51.9, "PW6B95-D3(BJ)": -54.9, "PBE0-D3(BJ)": -54.0, "r²SCAN-D4": -54.8}, {"member": "a lone silanol, in its smallest model (silica, as SiH3OH), at its H–OSiH3: Hf(CH3)2Cp2 + SiH3OH → Hf(OSiH3)(CH3)Cp2 + CH4 (Cp is cyclopentadienyl, C5H5)", "ωB97M-V": -192.4, "PW6B95-D3(BJ)": -197.9, "PBE0-D3(BJ)": -189.3, "r²SCAN-D4": -198.1}, {"member": "a pair of neighbouring silanols (silica, as HOSiH2OSiH2OH), at its H–OSiH2OSiH2OH: Hf(CH3)2Cp2 + HOSiH2OSiH2OH → Hf(OSiH2OSiH2OH)(CH3)Cp2 + CH4 (Cp is cyclopentadienyl, C5H5)", "ωB97M-V": -205.3, "PW6B95-D3(BJ)": -210.9, "PBE0-D3(BJ)": -202.7, "r²SCAN-D4": -209.1}, {"member": "a phenolic hydroxyl (an oxidised carbon mask, or a resist, as C6H5OH), at its H–OC6H5: Hf(CH3)2Cp2 + C6H5OH → Hf(OC6H5)(CH3)Cp2 + CH4 (Cp is cyclopentadienyl, C5H5)", "ωB97M-V": -183.6, "PW6B95-D3(BJ)": -187.7, "PBE0-D3(BJ)": -180.2, "r²SCAN-D4": -188.3}, {"member": "a silanol beside a fluoride (silica, as SiF(OH)(OSiH3)2), at its H–OSiF(OSiH3)2: Hf(CH3)2Cp2 + SiF(OH)(OSiH3)2 → Hf(OSiF(OSiH3)2)(CH3)Cp2 + CH4 (Cp is cyclopentadienyl, C5H5)", "note": "Its own record has doubts.", "ωB97M-V": -208.3, "PW6B95-D3(BJ)": -214.2, "PBE0-D3(BJ)": -205.1, "r²SCAN-D4": -209.5}, {"member": "a silanol beside a methyl (a low-k SiOCH, as Si(OH)(CH3)(OSiH3)2), at its H–OSi(CH3)(OSiH3)2: Hf(CH3)2Cp2 + Si(OH)(CH3)(OSiH3)2 → Hf(OSi(CH3)(OSiH3)2)(CH3)Cp2 + CH4 (Cp is cyclopentadienyl, C5H5)", "note": "Its own record has doubts.", "ωB97M-V": -206.7, "PW6B95-D3(BJ)": -216.2, "PBE0-D3(BJ)": -203.3, "r²SCAN-D4": -207.2}, {"member": "a silanol on nitride (silicon nitride, as Si(OH)(NH2)3), at its H–OSi(NH2)3: Hf(CH3)2Cp2 + Si(OH)(NH2)3 → Hf(OSi(NH2)3)(CH3)Cp2 + CH4 (Cp is cyclopentadienyl, C5H5)", "ωB97M-V": -192.1, "PW6B95-D3(BJ)": -197.3, "PBE0-D3(BJ)": -188.5, "r²SCAN-D4": -195.6}, {"member": "a silanone, which is an Si=O (silica, as Si(O)(OSiH3)2), at its Si–O: Hf(CH3)2Cp2 + Si(O)(OSiH3)2 → Hf(OSi(CH3)(OSiH3)2)(CH3)Cp2 (Cp is cyclopentadienyl, C5H5)", "ωB97M-V": -396.8, "PW6B95-D3(BJ)": -399.4, "PBE0-D3(BJ)": -399.2, "r²SCAN-D4": -392.2}, {"member": "a silazane ring of two Si (silicon nitride, as cyclo[NHSiH2NHSiH2]), at its H–cyclo[NSiH2NHSiH2]: Hf(CH3)2Cp2 + cyclo[NHSiH2NHSiH2] → Hf(cyclo[NSiH2NHSiH2])(CH3)Cp2 + CH4 (Cp is cyclopentadienyl, C5H5)", "note": "Its own record has doubts.", "ωB97M-V": -138.1, "PW6B95-D3(BJ)": -146.5, "PBE0-D3(BJ)": -139.4, "r²SCAN-D4": -140.4}, {"member": "a silazane ring of two Si (silicon nitride, as cyclo[NHSiH2NHSiH2]), at its Si–N: Hf(CH3)2Cp2 + cyclo[NHSiH2NHSiH2] → Hf(NHSiH2NHSiH2CH3)(CH3)Cp2 (Cp is cyclopentadienyl, C5H5)", "note": "Its own record has doubts.", "ωB97M-V": -154.6, "PW6B95-D3(BJ)": -153.8, "PBE0-D3(BJ)": -156.8, "r²SCAN-D4": -155.2}, {"member": "a siloxane ring of four Si (silica, as cyclo[OSiH2OSiH2OSiH2OSiH2]), at its Si–O: Hf(CH3)2Cp2 + cyclo[OSiH2OSiH2OSiH2OSiH2] → Hf(OSiH2OSiH2OSiH2OSiH2CH3)(CH3)Cp2 (Cp is cyclopentadienyl, C5H5)", "ωB97M-V": -96.2, "PW6B95-D3(BJ)": -102.8, "PBE0-D3(BJ)": -100.1, "r²SCAN-D4": -94.6}, {"member": "a siloxane ring of three Si (silica, as cyclo[OSiH2OSiH2OSiH2]), at its Si–O: Hf(CH3)2Cp2 + cyclo[OSiH2OSiH2OSiH2] → Hf(OSiH2OSiH2OSiH2CH3)(CH3)Cp2 (Cp is cyclopentadienyl, C5H5)", "ωB97M-V": -109.2, "PW6B95-D3(BJ)": -114.3, "PBE0-D3(BJ)": -112.3, "r²SCAN-D4": -108.7}, {"member": "a siloxane ring of two Si (silica, as cyclo[OSiH2OSiH2]), at its Si–O: Hf(CH3)2Cp2 + cyclo[OSiH2OSiH2] → Hf(OSiH2OSiH2CH3)(CH3)Cp2 (Cp is cyclopentadienyl, C5H5)", "note": "Its own record has doubts.", "ωB97M-V": -216.9, "PW6B95-D3(BJ)": -217.0, "PBE0-D3(BJ)": -218.5, "r²SCAN-D4": -219.4}, {"member": "a twofold Si, which is a silylene (silica, as SiH3OSiOSiH3): Hf(CH3)2Cp2 + SiH3OSiOSiH3 → Hf(Si(CH3)(OSiH3)2)(CH3)Cp2 (Cp is cyclopentadienyl, C5H5)", "note": "Its own record has doubts.", "ωB97M-V": -158.9, "PW6B95-D3(BJ)": -172.3, "PBE0-D3(BJ)": -185.8, "r²SCAN-D4": -177.8}, {"member": "an amino group (silicon nitride, as Si(NH2)4), at its H–NHSi(NH2)3: Hf(CH3)2Cp2 + Si(NH2)4 → Hf(NHSi(NH2)3)(CH3)Cp2 + CH4 (Cp is cyclopentadienyl, C5H5)", "ωB97M-V": -114.8, "PW6B95-D3(BJ)": -120.5, "PBE0-D3(BJ)": -114.5, "r²SCAN-D4": -116.7}, {"member": "an amino group (silicon nitride, as Si(NH2)4), at its Si–NH2: Hf(CH3)2Cp2 + Si(NH2)4 → Hf(CH3)(NH2)Cp2 + Si(CH3)(NH2)3 (Cp is cyclopentadienyl, C5H5)", "ωB97M-V": -32.9, "PW6B95-D3(BJ)": -35.2, "r²SCAN-D4": -37.0}, {"member": "an imide bridge (silicon nitride, as SiH3NHSiH3), at its H–N(SiH3)2: Hf(CH3)2Cp2 + SiH3NHSiH3 → Hf(N(SiH3)2)(CH3)Cp2 + CH4 (Cp is cyclopentadienyl, C5H5)", "ωB97M-V": -122.5, "PW6B95-D3(BJ)": -132.0, "PBE0-D3(BJ)": -122.2, "r²SCAN-D4": -123.1}, {"member": "an oxygen vacancy, which is an Si–Si bond (silica, as Si(OH)3(Si(OH)3)), at its Si–Si(OH)3: Hf(CH3)2Cp2 + Si(OH)3(Si(OH)3) → Hf(Si(OH)3)(CH3)Cp2 + Si(OH)3(CH3) (Cp is cyclopentadienyl, C5H5)", "ωB97M-V": -48.8, "PW6B95-D3(BJ)": -47.1, "PBE0-D3(BJ)": -46.0, "r²SCAN-D4": -39.0}, {"member": "boron's hydroxyl (silica, as B(OH)(OSiH3)2), at its H–OB(OSiH3)2: Hf(CH3)2Cp2 + B(OH)(OSiH3)2 → Hf(OB(OSiH3)2)(CH3)Cp2 + CH4 (Cp is cyclopentadienyl, C5H5)", "ωB97M-V": -184.4, "PW6B95-D3(BJ)": -191.9, "PBE0-D3(BJ)": -179.9, "r²SCAN-D4": -185.2}]}, {"quantity": "the enthalpy of the fastest path's highest saddle over the free reactants at 298 K, in kJ/mol", "methods_and_checks": ["Single points in def2-TZVPD in PySCF, on ωB97X-D3(BJ) structures (or in a few cases ωB97X-V's) that the learned potential OrbMol-v2 proposed, with harmonic thermal terms. Each is one reaction of free molecules in the gas, which was listed by rule, and the pair may react faster in another way. Against measurements on small molecules, ωB97M-V missed three of our five marks. Its reaction enthalpies are off by 7 kJ/mol on average (8%) in 27 cases with no transition metal, which passed, and by 20 (24%) in 14 with one, which missed. Its 16 rates of abstraction are off threefold on average, which passed. Its 12 other rates are off twentyfold, and their changes between like cases by 106%, which missed. The worst are its only two of transition metals: Ti(NMe2)4 with NH3 is ten million times too slow, for no known reason, and Fe(CO)4 with H2, which changes spin, 20,000 times too fast. Its 20 activation energies are off by 7 kJ/mol (42%), which missed. In that order CCSD(T), which lacks that Ti case, is off by 6%, 16%, elevenfold, eightfold and 21%. Four more cases have no calculated rate. Nearly all the rates are of silanes and germanes, and none is of Mo, W, Ru, Rh or Ir, nor of an exchange between centres, a silylation, an addition to an oxo or a transfer of O. The second reactant is a small molecule that stands for one site of a surface, and its other groups only cap the bonds that would go on into the solid. It's free in the gas, so it lacks the solid's stiffness, crowding and neighbouring sites, and a cap that bends round and binds can set a value or a trend. Each molecule is taken as a monomer, though some dimerise, as many of Al's do. No site's model was checked against a measurement on a surface. So a small difference between two sites may be chance."]}]}